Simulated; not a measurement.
{"material": "C2/m Nb₆C₅(11-1) on 4H SiC(10-10)", "family": "metals on semiconductors and insulators", "design": {"substrate": "SiC 4H", "film": "Nb6C5", "fit": 1}, "method": "One abrupt interface between two stoichiometric slabs in vacuum, at 0 K, with the film strained to the substrate. Indices are on the axes of each space group's standard setting. Each crystal was relaxed beforehand in r²SCAN+rVV10 in VASP. The learned potential PET-MAD ranked its faces and endings, and with D3 chose the arrangement, and but for magnetic metals and some other magnets set the film's thinning and inner displacements and each slab's far face, which DFT holds as they are. r²SCAN+rVV10 in our DFT code (PAW, 480 eV, dipole correction) relaxed up to 6 Å on each side of the interface, and the same atoms of each slab alone, for up to three pairs of endings. The values are those of the pair with the highest work of separation less the cost of its two cuts, which is the potential's less what the bare slabs gain in DFT. Band edges are those of the unstrained bulk crystals in HSE06, plus any spin–orbit shift from r²SCAN in VASP, lined up by the atoms' potentials in each slab's middle, and followed to the interface along any field there.", "check_against_measurements": {"summary": "The barriers were compared with published measurements on 249 pairs, whatever face was measured and with a pair's two barriers related by its measured gap, and were 0.45 eV off for electrons and 0.53 for holes (root mean square), with the largest misses on wide gaps. Their differences between two substrates under one metal beat predicting none, though for electrons only narrowly without the gaps of over 5 eV, but those between two metals on one substrate didn't: they were 0.44 eV off against 0.38, though 70% of those measured at 0.2 eV or more had the right sign. The works were compared with those of 62 pairs, mostly from liquid drops on ceramics or glass and then raised by 28% (the median by which the solid metals' calculated surface energies exceed their liquids' measured surface tensions), and were 0.76 J/m² too high on average, most of all on nitrides, SiC and diamond, and their differences were worse than predicting none (1.04 against 0.54 J/m²). The dipole is unchecked. Where two metals' barriers were calculated to differ by 0.65 eV or more, the measured difference was typically a third of that, so a ranking of metals is the calculation's, and may not hold in real contacts. The 25 electron barriers that were calculated at 0.6 eV or less, with 1.5 eV or more for holes, were 0.5 eV too low on average. About a fifth of the library was added after this comparison: most of its magnets, ordered alloys and semimetals, every crystal of over 24 atoms, and those with Pr, Nd or a noble gas. Eleven electron barriers with those metals, seven of them Cr's, were then 0.77 eV off, or 0.43 without Cr on BN, which was 2.2 eV too low. Three more were stopped unfinished.", "properties": {"electron barrier": {"bar": "missed, with an error in a change of substrate of 0.63 eV, against a bar of 0.40 and 1.31 for predicting no change", "least_change_taken_as_resolved": "0.65 eV"}, "hole barrier": {"bar": "missed, with an error in a change of substrate of 0.80 eV, against a bar of 0.40 and 1.71 for predicting no change", "least_change_taken_as_resolved": "0.8 eV"}}, "failed": {"a barrier's change between two metals on one substrate": "an error of 0.44 eV, against a bar of 0.40 and 0.38 for predicting no change", "work of separation": "an error in a change of 1.04 J/m², against a bar of 0.45 and 0.54 for predicting no change"}}, "known_limit": "Against measurements of liquid metals on crystals with a gap, this method's works of separation did worse than predicting no change. They are those of ideal, clean faces, and can be many times the measured ones, above all on diamond, SiC and nitrides.", "warnings": ["Nothing tests how far the two crystals would react in time, or whether this interface could be grown. Other faces, endings or oxygen contents can give very different values."], "caution": "Some of these results are doubtful; see the notes after them.", "substrate": {"formula": "SiC", "space_group": "P6_3mc (4H)", "lattice_lengths_A": [3.074, 3.074, 10.063], "face": "(10-10)", "cells_in_the_ending": 1, "outer_planes_before_relaxing": "SiC, Si₂C₂ at 0.9 Å, SiC at 1.8 Å, SiC at 2.7 Å", "on_the_relaxed_bare_face": "each element's outermost atom lies at a depth of 0.0 Å for C and 0.1 Å for Si", "hse06_gap_eV": 3.14, "r2scan_rvv10_gap_without_spin_orbit_coupling_eV": 2.57, "spin_orbit_coupling_included": false, "bare_ionisation_energy_eV": 6.39, "bare_electron_affinity_eV": 3.25}, "film": {"formula": "Nb6C5", "space_group": "C2/m", "lattice_lengths_A": [5.478, 9.474, 5.469], "face": "(11-1)", "cells_in_the_ending": 1, "outer_planes_before_relaxing": "Nb₂, C₂ at 0.7 Å, Nb₂ at 1.3 Å, C₂ at 2.0 Å", "on_the_relaxed_bare_face": "each element's outermost atom lies at a depth of 0.0 Å for Nb and 0.4 Å for C", "note": "The lattice lengths are the unstrained crystal's, and the bare levels the strained film's.", "bare_work_function_eV": 3.62}, "fit": "2 cells of Nb₆C₅(11-1) on 2 of SiC(10-10), with [101] along [1-210], in 61.9 Å² and 178 atoms; the film is strained by −2.5% and −4.0% in the plane and +2.1% along its normal", "values": {"electron_barrier_eV": 1.48, "hole_barrier_eV": 1.66, "work_of_separation_J_per_m2": 3.73, "shortest_distance_across_A": 1.98, "interface_dipole_eV": -1.12}, "standard_errors": {}, "definitions": {"electron_barrier_eV": "The substrate's conduction edge less the Fermi level.", "hole_barrier_eV": "The Fermi level less the substrate's valence edge.", "work_of_separation_J_per_m2": "The energy to part the interface into two relaxed slabs, with the film still strained.", "shortest_distance_across_A": "The shortest distance between an atom of the substrate and one of the film.", "interface_dipole_eV": "How far joining raises the film's levels against the substrate's, from where a common vacuum level puts them."}, "search": ["the learned potential PET-MAD, with D3's dispersion, relaxed 32 placings of 2 pairs of endings, and has a work of separation of 3.99 J/m² for this one", "SiC ends, before relaxing and in one cell of its face, in SiC, Si₂C₂ at 0.9 Å, SiC at 1.8 Å, SiC at 2.7 Å", "Nb₆C₅ ends, before relaxing and in one cell of its face, in Nb₂, C₂ at 0.7 Å, Nb₂ at 1.3 Å, C₂ at 2.0 Å"], "other_endings": ["in the same DFT with Nb₆C₅ ending in C, Nb₂ at 0.7 Å, C₂ at 1.4 Å, Nb₂ at 2.0 Å, which ranks 0.67 J/m² behind: electron barrier 1.65 eV, hole barrier 1.49 eV, dipole −0.47 eV and work of separation 3.06 J/m², with a bare work function of 4.43 eV for Nb₆C₅ and C–C nearest across (its joined cell's furthest atom, of C, moved 0.32 Å; less sure, for states deep in a bare slab's gap)"], "bonding": "shortest distance across 1.98 Å (C–Si, the film's atom first); contacts within 1.17 times their covalent radii and 0.7 Å of both atoms' shortest: C–Si 3.2 per nm² at 1.98–1.99 Å, Nb–C 16.2 per nm² at 2.34–2.69 Å, Nb–Si 19.4 per nm² at 2.54–3.03 Å", "structure": {"cell_A": [[-6.148, 0.0, 0.0], [-3.074, -10.063, 0.0], [0.0, 0.0, 44.8]], "symbols": "Si C Si Si C C Si C Si C Si Si C C Si C Si C Si Si C C Si C Si C Si Si C C Si C Si C Si Si C C Si C Si C Si Si C C Si C Si C Si Si C C Si C Si C Si Si C C Si C Si C Si Si C C Si C Si C Si Si C C Si C Si C Si Si C C Si C Si C Si Si C C Si C Si C Si Si C C Si C Si C Si Si C C Si C C Nb Nb C C Nb Nb C C Nb Nb C Nb Nb C C Nb Nb C C Nb Nb C Nb Nb C C Nb Nb C C Nb Nb C Nb Nb C C Nb Nb C C Nb Nb C Nb Nb C C Nb Nb C C Nb Nb C Nb Nb C C Nb Nb C C Nb Nb", "substrate_atoms": 112, "positions_from_the_learned_potential_A": [[-4.61, -7.66, 7.26], [-4.61, -9.37, 7.2], [-6.15, -0.08, 7.81], [-3.08, -5.0, 8.11], [-3.08, -1.87, 8.05], [-3.08, -6.8, 7.82], [-4.61, -2.44, 8.78], [-4.61, -4.37, 8.85], [-6.15, -7.6, 9.76], [-6.15, -9.44, 9.73], [-4.61, -10.06, 10.6], [-4.61, -5.02, 10.66], [-4.61, -1.88, 10.63], [-4.61, -6.89, 10.58], [-3.07, -2.48, 11.49], [-3.07, -4.4, 11.5], [-4.61, -7.55, 12.39], [-4.61, -9.44, 12.39], [-3.07, -10.06, 13.28], [-3.07, -5.03, 13.28], [-3.07, -1.88, 13.28], [-3.07, -6.92, 13.28], [-4.61, -2.52, 14.17], [-4.61, -4.41, 14.17], [-6.15, -7.55, 15.05], [-6.15, -9.44, 15.05], [-4.61, -10.06, 15.94], [-4.61, -5.03, 15.94], [-4.61, -1.88, 15.94], [-4.61, -6.92, 15.94], [-3.07, -2.52, 16.83], [-3.07, -4.41, 16.83], [-4.61, -7.55, 17.71], [-4.61, -9.44, 17.71], [-3.07, -10.06, 18.6], [-3.07, -5.03, 18.6], [-3.07, -1.88, 18.6], [-3.07, -6.92, 18.6], [-4.61, -2.52, 19.49], [-4.61, -4.41, 19.49], [-6.15, -7.54, 20.39], [-6.15, -9.43, 20.38], [-4.61, -10.04, 21.26], [-4.6, -5.04, 21.24], [-4.61, -1.87, 21.26], [-4.61, -6.92, 21.3], [-3.07, -2.51, 22.12], [-3.07, -4.39, 22.12], [-4.61, -7.56, 23.11], [-4.61, -9.44, 23.04], [-6.15, -10.05, 23.94], [-6.15, -5.05, 23.78], [-6.15, -1.94, 23.91], [-6.15, -6.88, 23.96], [-4.61, -2.7, 24.71], [-4.66, -4.51, 24.73], [-7.69, -7.66, 7.26], [-7.69, -9.37, 7.2], [-3.08, -0.08, 7.81], [-6.15, -5.0, 8.11], [-6.15, -1.87, 8.05], [-6.15, -6.8, 7.82], [-1.54, -2.44, 8.78], [-1.54, -4.37, 8.85], [-3.07, -7.6, 9.76], [-3.08, -9.44, 9.73], [-7.69, -10.06, 10.6], [-1.54, -5.02, 10.66], [-1.54, -1.88, 10.63], [-7.69, -6.89, 10.58], [-6.15, -2.48, 11.49], [-6.15, -4.4, 11.5], [-7.68, -7.55, 12.39], [-7.68, -9.44, 12.39], [-6.15, -10.06, 13.28], [-6.15, -5.03, 13.28], [-6.15, -1.88, 13.28], [-6.15, -6.92, 13.28], [-1.54, -2.52, 14.17], [-1.54, -4.41, 14.17], [-3.07, -7.55, 15.05], [-3.07, -9.44, 15.05], [-7.68, -10.06, 15.94], [-1.54, -5.03, 15.94], [-1.54, -1.88, 15.94], [-7.68, -6.92, 15.94], [-6.15, -2.52, 16.83], [-6.15, -4.41, 16.83], [-7.68, -7.55, 17.71], [-7.68, -9.44, 17.71], [-6.15, -10.06, 18.6], [-6.15, -5.03, 18.6], [-6.15, -1.88, 18.6], [-6.15, -6.92, 18.6], [-1.54, -2.52, 19.49], [-1.54, -4.41, 19.49], [-3.07, -7.55, 20.39], [-3.07, -9.43, 20.38], [-7.68, -10.04, 21.26], [-1.54, -5.04, 21.24], [-1.54, -1.87, 21.26], [-7.69, -6.92, 21.3], [-6.15, -2.51, 22.11], [-6.15, -4.38, 22.06], [-7.69, -7.55, 23.11], [-7.69, -9.44, 23.05], [-3.08, -10.06, 23.94], [-3.07, -5.03, 23.88], [-3.07, -1.95, 23.93], [-3.07, -6.87, 23.98], [-1.53, -2.7, 24.72], [-1.48, -4.51, 24.74], [-4.58, -4.37, 37.6], [-6.07, -3.15, 36.87], [-3.11, -3.15, 36.85], [-4.61, -1.81, 36.34], [-1.49, -1.77, 36.43], [-3.04, -0.4, 35.83], [-6.13, -0.49, 35.5], [-3.07, -4.08, 34.97], [-6.11, -4.06, 34.96], [-1.5, -2.73, 34.26], [-4.61, -2.75, 34.21], [-6.13, -1.31, 33.58], [-3.04, -4.9, 32.89], [-6.15, -4.94, 32.85], [-1.53, -3.6, 32.21], [-4.59, -3.56, 32.19], [-6.14, -2.16, 31.62], [-3.06, -2.24, 31.39], [-4.6, -0.83, 30.84], [-1.52, -0.8, 30.83], [-4.59, -4.5, 30.15], [-1.54, -4.53, 30.1], [-3.07, -3.11, 29.41], [-4.6, -1.66, 28.77], [-1.53, -1.7, 28.76], [-3.06, -0.34, 28.23], [-6.14, -0.31, 28.19], [-3.08, -3.92, 27.47], [-6.15, -4.14, 26.89], [-1.53, -2.53, 26.64], [-4.61, -2.53, 26.65], [-6.13, -1.11, 26.24], [-3.07, -1.09, 26.23], [-6.12, -9.41, 37.6], [-7.6, -8.18, 36.87], [-4.64, -8.18, 36.85], [-6.14, -6.84, 36.34], [-3.02, -6.8, 36.43], [-4.58, -5.43, 35.83], [-7.67, -5.53, 35.5], [-4.61, -9.11, 34.97], [-7.65, -9.09, 34.96], [-3.04, -7.76, 34.26], [-6.15, -7.78, 34.21], [-7.67, -6.34, 33.58], [-4.58, -9.94, 32.89], [-7.69, -9.97, 32.85], [-3.06, -8.63, 32.21], [-6.13, -8.59, 32.19], [-7.68, -7.2, 31.62], [-4.6, -7.27, 31.39], [-6.15, -5.86, 30.79], [-3.06, -5.83, 30.79], [-6.12, -9.53, 30.21], [-3.08, -9.55, 30.18], [-4.6, -8.09, 29.46], [-6.13, -6.65, 28.71], [-3.08, -6.67, 28.7], [-4.63, -5.38, 27.92], [-7.66, -5.36, 27.89], [-4.61, -8.97, 27.58], [-7.67, -8.97, 27.56], [-3.09, -7.78, 26.67], [-6.13, -7.79, 26.64], [-7.67, -6.55, 25.93], [-4.62, -6.55, 25.9]], "relaxed_positions_A": [[-4.61, -7.66, 7.26], [-4.61, -9.37, 7.2], [-6.15, -0.08, 7.81], [-3.08, -5.0, 8.11], [-3.08, -1.87, 8.05], [-3.08, -6.8, 7.82], [-4.61, -2.44, 8.78], [-4.61, -4.37, 8.85], [-6.15, -7.6, 9.76], [-6.15, -9.44, 9.73], [-4.61, -10.06, 10.6], [-4.61, -5.02, 10.66], [-4.61, -1.88, 10.63], [-4.61, -6.89, 10.58], [-3.07, -2.48, 11.49], [-3.07, -4.4, 11.5], [-4.61, -7.55, 12.39], [-4.61, -9.44, 12.39], [-3.07, -10.06, 13.28], [-3.07, -5.03, 13.28], [-3.07, -1.88, 13.28], [-3.07, -6.92, 13.28], [-4.61, -2.52, 14.17], [-4.61, -4.41, 14.17], [-6.15, -7.55, 15.05], [-6.15, -9.44, 15.05], [-4.61, -10.06, 15.94], [-4.61, -5.03, 15.94], [-4.61, -1.88, 15.94], [-4.61, -6.92, 15.94], [-3.07, -2.52, 16.83], [-3.07, -4.41, 16.83], [-4.61, -7.55, 17.71], [-4.61, -9.44, 17.71], [-3.07, -10.06, 18.6], [-3.07, -5.03, 18.6], [-3.07, -1.88, 18.6], [-3.07, -6.92, 18.6], [-4.61, -2.52, 19.49], [-4.61, -4.41, 19.49], [-6.15, -7.55, 20.4], [-6.15, -9.44, 20.38], [-4.61, -10.05, 21.28], [-4.61, -5.04, 21.24], [-4.61, -1.87, 21.27], [-4.61, -6.92, 21.3], [-3.07, -2.51, 22.14], [-3.07, -4.39, 22.12], [-4.61, -7.57, 23.11], [-4.61, -9.45, 23.06], [-6.15, -10.04, 23.98], [-6.15, -5.07, 23.79], [-6.15, -1.95, 23.94], [-6.15, -6.9, 23.97], [-4.61, -2.71, 24.72], [-4.66, -4.52, 24.73], [-7.69, -7.66, 7.26], [-7.69, -9.37, 7.2], [-3.08, -0.08, 7.81], [-6.15, -5.0, 8.11], [-6.15, -1.87, 8.05], [-6.15, -6.8, 7.82], [-1.54, -2.44, 8.78], [-1.54, -4.37, 8.85], [-3.07, -7.6, 9.76], [-3.08, -9.44, 9.73], [-7.69, -10.06, 10.6], [-1.54, -5.02, 10.66], [-1.54, -1.88, 10.63], [-7.69, -6.89, 10.58], [-6.15, -2.48, 11.49], [-6.15, -4.4, 11.5], [-7.68, -7.55, 12.39], [-7.68, -9.44, 12.39], [-6.15, -10.06, 13.28], [-6.15, -5.03, 13.28], [-6.15, -1.88, 13.28], [-6.15, -6.92, 13.28], [-1.54, -2.52, 14.17], [-1.54, -4.41, 14.17], [-3.07, -7.55, 15.05], [-3.07, -9.44, 15.05], [-7.68, -10.06, 15.94], [-1.54, -5.03, 15.94], [-1.54, -1.88, 15.94], [-7.68, -6.92, 15.94], [-6.15, -2.52, 16.83], [-6.15, -4.41, 16.83], [-7.68, -7.55, 17.71], [-7.68, -9.44, 17.71], [-6.15, -10.06, 18.6], [-6.15, -5.03, 18.6], [-6.15, -1.88, 18.6], [-6.15, -6.92, 18.6], [-1.54, -2.52, 19.49], [-1.54, -4.41, 19.49], [-3.07, -7.55, 20.4], [-3.07, -9.44, 20.38], [-7.69, -10.05, 21.27], [-1.54, -5.04, 21.24], [-1.54, -1.87, 21.27], [-7.69, -6.92, 21.3], [-6.15, -2.52, 22.13], [-6.15, -4.39, 22.06], [-7.69, -7.57, 23.11], [-7.69, -9.45, 23.05], [-3.07, -10.04, 23.98], [-3.07, -5.05, 23.88], [-3.07, -1.96, 23.95], [-3.07, -6.88, 23.99], [-1.53, -2.71, 24.73], [-1.49, -4.52, 24.73], [-4.59, -4.35, 37.63], [-6.07, -3.13, 36.9], [-3.11, -3.12, 36.88], [-4.61, -1.78, 36.37], [-1.49, -1.75, 36.46], [-3.04, -0.38, 35.86], [-6.14, -0.47, 35.53], [-3.07, -4.05, 35.0], [-6.12, -4.03, 34.99], [-1.51, -2.71, 34.29], [-4.61, -2.73, 34.24], [-6.14, -1.28, 33.61], [-3.05, -4.88, 32.92], [-6.16, -4.91, 32.88], [-1.53, -3.57, 32.24], [-4.6, -3.54, 32.22], [-6.15, -2.14, 31.65], [-3.07, -2.22, 31.42], [-4.61, -0.82, 30.87], [-1.53, -0.79, 30.86], [-4.59, -4.5, 30.2], [-1.54, -4.53, 30.15], [-3.07, -3.11, 29.45], [-4.6, -1.65, 28.81], [-1.54, -1.67, 28.78], [-3.07, -0.33, 28.23], [-6.14, -0.31, 28.21], [-3.07, -3.92, 27.52], [-6.14, -4.16, 26.94], [-1.54, -2.54, 26.7], [-4.6, -2.54, 26.7], [-6.14, -1.16, 26.25], [-3.08, -1.14, 26.24], [-6.12, -9.38, 37.63], [-7.61, -8.16, 36.9], [-4.65, -8.15, 36.88], [-6.15, -6.82, 36.37], [-3.03, -6.78, 36.46], [-4.58, -5.41, 35.86], [-7.67, -5.5, 35.53], [-4.61, -9.09, 35.0], [-7.66, -9.07, 34.99], [-3.04, -7.74, 34.29], [-6.15, -7.76, 34.24], [-7.68, -6.32, 33.61], [-4.59, -9.91, 32.92], [-7.69, -9.94, 32.88], [-3.07, -8.6, 32.24], [-6.13, -8.57, 32.22], [-7.69, -7.17, 31.65], [-4.6, -7.25, 31.42], [-6.14, -5.84, 30.83], [-3.06, -5.8, 30.84], [-6.12, -9.53, 30.24], [-3.08, -9.55, 30.22], [-4.61, -8.09, 29.49], [-6.13, -6.64, 28.76], [-3.08, -6.67, 28.73], [-4.62, -5.39, 27.94], [-7.66, -5.35, 27.94], [-4.6, -8.95, 27.59], [-7.68, -9.0, 27.48], [-3.08, -7.73, 26.73], [-6.14, -7.74, 26.68], [-7.67, -6.52, 25.96], [-4.61, -6.52, 25.94]], "largest_force_eV_per_A": 0.023}, "notes_on_the_results": {"warnings": ["Alone, the slab of SiC has states deep in its gap, as a face that isn't fully reconstructed does. Its bare levels, the dipole and the work may therefore be far from a real surface's, and so may the line-up where the crystals hardly bond."]}, "run_times": ["structure search with the learned potential PET-MAD and D3 (178 atoms): 545 s on 16 vCPUs (AMD EPYC).", "r²SCAN+rVV10 potentials and edges of a bulk crystal in our DFT code (8 atoms): 9 s on 16 vCPUs (AMD EPYC).", "HSE06 band edges of a bulk crystal in our DFT code (8 atoms): 6 s on 16 vCPUs (AMD EPYC).", "r²SCAN+rVV10 relaxation of a slab in our DFT code, 5 runs (66 to 178 atoms): 84 to 626 s each on 16 vCPUs (AMD EPYC).", "r²SCAN+rVV10 single point of a slab in our DFT code, 5 runs (66 to 178 atoms): 62 to 385 s each on 16 vCPUs (AMD EPYC, Intel Xeon)."]}